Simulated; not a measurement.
{"formula": "TaAl10", "space_group": "Fd-3m", "property": "orbital make-up of the electronic states", "method": {"name": "r²SCAN, with Löwdin's projections of the states", "program": "our DFT code", "known_error": "In our tests on 61 crystals, our DFT code and VASP agreed within 0.05 eV on a centre and 1 point on a share nine times in ten, but another choice of orbitals often changes a share by 10 to 60% of itself, and typically moves a centre by 0.1 eV, or by 0.3 for an early metal's d and 0.7 for a metal's p."}, "notes": ["Our DFT code projects the states on free atoms' orbitals, made orthogonal by Löwdin's method, and our own script averages over energy, so counts and shares are approximate.", "A shell's centre is the mean energy of the middle 80% of its filled states, over all its element's atoms, and its marks are the means around their 10% and 90% points. Its count includes its share of the bonds, so a formally empty shell has one too.", "Energies are from the Fermi level, and states are counted down to −17 eV. A shell may have gaps between its marks, so its centre is a mean and needn't be a level. Weight in a distant band can pull a mark far out, and the centre too.", "Densities of states are of both spins, and are converged to about 5%, except beside narrow peaks and in dips. Those at the Fermi level are averaged over about 0.1 eV, so beside a steep edge they take in its tail.", "The rest of the states lies in shells that aren't named, such as most elements' outer s, or in no orbital, as between the atoms. Most metals' empty p shells aren't projected on, so their neighbours' counts and shares take in part of that weight.", "These states are calculated without spin–orbit coupling, which would split Ta 5d."], "structure": {"origin_choice": 2, "cell": {"a": 14.596}, "sites": [["Ta", "16c", 0, 0, 0], ["Al", "16d", 0.5, 0.5, 0.5], ["Al", "48f", 0.2672, 0.125, 0.125], ["Al", "96g", 0.0605, 0.0605, 0.821]], "relaxed_in": "r²SCAN", "starting_structure": "a guess, made by putting other elements into another crystal's structure, and relaxing or resizing it with learned potentials"}, "values": {"filled_shells": {"Ta 5d": {"electrons_per_atom": 4.7, "centre_eV": -2.74, "lower_mark_eV": -5.6, "upper_mark_eV": -1.0}, "Al 3p": {"electrons_per_atom": 2.1, "centre_eV": -4.01, "lower_mark_eV": -8.3, "upper_mark_eV": -1.0}}, "states_at_the_fermi_level_per_eV_per_atom": 0.37, "mean_states_per_eV_per_atom_in_ranges_from_the_fermi_level": {"−1.5 to 0 eV": 0.29, "−0.3 to 0 eV": 0.32, "0 to 0.3 eV": 0.28, "0 to 1.5 eV": 0.37}, "shares_at_the_fermi_level_percent": {"Al 3p": 59, "Ta 5d": 13, "the rest": 28}, "states_at_the_fermi_level_per_eV_per_atom_of_its_element": {"Ta 5d": 0.52, "Al 3p": 0.24}}, "ground_state": {"method": "r²SCAN", "program": "our DFT code", "energy_above_hull_meV_per_atom": 63, "magnetic_order": "none"}, "notes_on_the_results": {"notes": ["Within 1.5 eV of the Fermi level the density of states, per eV and atom and averaged over about 0.1 eV, is highest (0.54) at +1.25 eV. Within 1.5 eV of the Fermi level it is lowest (0.20) at −0.35 eV."]}, "run_times": {"this_property": ["Our DFT code, r²SCAN single point with density of states (44 atoms, 5×5×5 k-mesh, 8×8×8 k-mesh for the density of states): 41 s on 16 vCPUs (Intel Xeon)."]}}